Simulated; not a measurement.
{"series": "Interstitial N at the dislocations of Fe", "what_changes": "the dislocation", "about": "These values are gathered from the members' own records, and the series may have further members that aren't given here. A pair of members is compared in the methods that have both. The methods disagree on it if two put it in opposite orders, each by more than any stated margin, and it's otherwise too close to tell if one is within that margin. Signs are counted likewise. A percentage is null where the mean size is within the margin. Agreement between methods doesn't show that they're right.", "quantities": [{"quantity": "the binding energy at the best place found, in eV (positive for attraction)", "methods_and_checks": ["Plane-wave PAW DFT, on periodic arrays of dislocations 1 to 4 nm apart. PBEsol relaxed the structures, or RPBE those of Fe, Co and Ni, and the other methods are single points. This kind of calculation narrowly missed its check against measurements. r²SCAN gave 9 of 13 bindings within a factor of 1.5 (median error 18%), while H in Al, N in Fe, O in Ta and Ag in Al were 36 to 70% too weak. Differences between like cases had 13 of 16 signs right, but a median error of 53%, where 50% was allowed. That covers only the hosts Al, Fe, Ni, Cu, Ag, Ta and W."], "members": [{"member": "1/2⟨111⟩ edge dislocation", "note": "Its record lists doubts.", "RPBE": 0.56, "r²SCAN": 0.46}, {"member": "1/2⟨111⟩ screw dislocation", "note": "Its record lists doubts.", "RPBE": 0.43, "r²SCAN": 0.19}], "agreement": {"margin": 0.03, "r²SCAN against RPBE": {"on_each_member's_sign": {"agree": 2, "disagree": 0}, "on_each_pair's_order": {"agree": 1, "disagree": 0}, "mean_difference": -0.17, "mean_absolute_difference_as_percent_of_the_mean_size": 34.3, "mean_absolute_difference_in_changes_between_members_as_percent_of_their_mean_size": 107.7}}}]}